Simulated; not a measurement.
{"formula": "SiSb", "space_group": "C2/m", "property": "orbital make-up of the electronic states", "method": {"name": "r²SCAN+rVV10, with Löwdin's projections of the states", "program": "our DFT code", "known_error": "In our tests on 61 crystals, our DFT code and VASP agreed within 0.05 eV on a centre and 1 point on a share nine times in ten, but another choice of orbitals often changes a share by 10 to 60% of itself, and typically moves a centre by 0.1 eV, or by 0.3 for an early metal's d and 0.7 for a metal's p."}, "notes": ["Our DFT code projects the states on free atoms' orbitals, made orthogonal by Löwdin's method, and our own script averages over energy, so counts and shares are approximate.", "A shell's centre is the mean energy of the middle 80% of its filled states, over all its element's atoms, and its marks are the means around their 10% and 90% points. Its count includes its share of the bonds, so a formally empty shell has one too.", "Energies are from the valence-band top, and states are counted down to −17 eV. A shell may have gaps between its marks, so its centre is a mean and needn't be a level. Weight in a distant band can pull a mark far out, and the centre too.", "The shares of the highest filled and the lowest empty state are means over any states that are degenerate with them. Those within 0.3 eV can differ, since a flatter band nearby can outweigh that state.", "The rest of the states lies in shells that aren't named, such as most elements' outer s, or in no orbital, as between the atoms.", "These states are calculated without spin–orbit coupling, which would split Sb 5p.", "The remaining notes are on the crystal's structure and ground state.", "Without spin–orbit coupling, a narrow gap in r²SCAN+rVV10 of a compound of Sb, Te, Hg or Tl can be too wide as well as too narrow."], "structure": {"cell": {"a": 16.973, "b": 4.007, "c": 10.246, "beta": 105.28}, "sites": [["Si", "4i", 0.0622, 0, 0.0832], ["Si", "4i", 0.2675, 0, 0.7067], ["Si", "4i", 0.3685, 0, 0.5909], ["Sb", "4i", 0.0334, 0, 0.3224], ["Sb", "4i", 0.3335, 0, 0.3285], ["Sb", "4i", 0.3489, 0, 0.9593]], "relaxed_in": "r²SCAN+rVV10", "starting_structure": "a guess, made by putting other elements into a known structure and scaling its cell"}, "values": {"filled_shells": {"Si 3p": {"electrons_per_atom": 2.7, "centre_eV": -4.06, "lower_mark_eV": null, "upper_mark_eV": -1.5}, "Sb 5s": {"electrons_per_atom": 1.7, "centre_eV": -9.11, "lower_mark_eV": -11.7, "upper_mark_eV": -3.2}, "Sb 5p": {"electrons_per_atom": 3.2, "centre_eV": -3.07, "lower_mark_eV": -7.2, "upper_mark_eV": -1.2}}, "shares_within_0.3_eV_of_the_valence_band_top_percent": {"Sb 5p": 57, "Si 3p": 26, "Sb 5s": 11, "the rest": 6}, "shares_within_0.3_eV_of_the_conduction_band_bottom_percent": {"Sb 5p": 35, "Si 3p": 28, "Sb 5s": 6, "the rest": 31}, "shares_of_the_highest_filled_state_percent": {"Sb 5p": 57, "Si 3p": 26, "Sb 5s": 11, "the rest": 5}, "shares_of_the_lowest_empty_state_percent": {"Sb 5p": 36, "Si 3p": 27, "Sb 5s": 5, "the rest": 31}}, "ground_state": {"method": "r²SCAN+rVV10", "program": "our DFT code", "energy_above_hull_meV_per_atom": 105, "magnetic_order": "none"}, "notes_on_the_results": {"notes": ["Part of Si 3p lies far down, among the s bands, which pull its lower mark down to −9.7 eV, so that isn't given as a value."]}, "run_times": {"this_property": ["Our DFT code, r²SCAN+rVV10 single point with density of states (12 atoms, 192 k-points, 1,176-point k-mesh for the density of states): 54 s on 16 vCPUs (AMD EPYC)."]}}